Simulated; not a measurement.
{"material": "Pm-3m ScF₃(110) on I-42d MgGeAs₂(110)", "family": "junctions of semiconductors and insulators", "design": {"substrate": "MgGeAs2", "film": "ScF3", "fit": 1}, "method": "One abrupt interface between two stoichiometric slabs in vacuum, at 0 K, with the film strained to the substrate. Indices are on the axes of each space group's standard setting. Each crystal was relaxed beforehand in r²SCAN+rVV10 in VASP. The learned potential PET-MAD ranked its faces and endings, and with D3 chose the arrangement, and but for magnetic metals and some other magnets set the film's thinning and inner displacements and each slab's far face, which DFT holds as they are. r²SCAN+rVV10 in our DFT code (PAW, 480 eV, dipole correction) relaxed up to 6 Å on each side of the interface, and the same atoms of each slab alone, for up to three pairs of endings. The values are those of the pair with the highest work of separation less the cost of its two cuts, which is the potential's less what the bare slabs gain in DFT. Band edges are those of the unstrained bulk crystals in HSE06, plus any spin–orbit shift from r²SCAN in VASP, lined up by the atoms' potentials in each slab's middle, and followed to the interface along any field there.", "check_against_measurements": {"summary": "The valence offsets were compared with published measurements on 103 pairs, whatever face was measured, and the conduction offsets on 40, many of them derived from measured gaps. They were 0.91 and 0.93 eV off (root mean square). Half of the valence offsets were within 0.38 eV, but 19 missed by over 1 eV, and the worst by 3.9 eV. Sorted afterwards, those with a face that is said to be made neutral by a partly filled plane, or with a warning of a field, did no better than predicting no change, and those with a gap of over 6 eV were about 1.2 eV off. The work and the dipole are unchecked. About a fifth of the library was added after this comparison: most of its magnets, ordered alloys and semimetals, every crystal of over 24 atoms, and those with Pr, Nd or a noble gas.", "properties": {"valence offset": {"bar": "missed, with a mean error in a change of 0.92 eV, against a bar of 0.35 and 1.76 for predicting no change", "least_change_taken_as_resolved": "0.95 eV"}, "conduction offset": {"bar": "missed, with a mean error in a change of 0.70 eV, against a bar of 0.35 and 1.42 for predicting no change", "least_change_taken_as_resolved": "0.95 eV"}}}, "known_limit": "Our DFT code often warns that a k-mesh, which is shifted off Γ, lacks the crystal's symmetry. For 107 bulk crystals with that warning, the HSE06 gaps were within 0.1 eV of VASP's. Its effect on the slabs is untested.", "warnings": ["Nothing tests how far the two crystals would react in time, or whether this interface could be grown. Other faces, endings or oxygen contents can give very different values."], "caution": "Some of these results are doubtful; see the notes after them.", "substrate": {"formula": "MgGeAs2", "space_group": "I-42d", "lattice_lengths_A": [5.944, 5.944, 11.071], "face": "(110)", "cells_in_the_ending": 1, "outer_planes_before_relaxing": "MgGeAs₂, MgGeAs₂ at 2.2 Å", "on_the_relaxed_bare_face": "each element's outermost atom lies at a depth of 0.0 Å for As, 0.8 Å for Mg and 0.9 Å for Ge", "hse06_gap_eV": 1.51, "r2scan_rvv10_gap_without_spin_orbit_coupling_eV": 1.25, "spin_orbit_coupling_included": true, "bare_ionisation_energy_eV": 5.35, "bare_electron_affinity_eV": 3.84}, "film": {"formula": "ScF3", "space_group": "Pm-3m", "lattice_lengths_A": [4.032, 4.032, 4.032], "face": "(110)", "cells_in_the_ending": 1, "outer_planes_before_relaxing": "F, ScF at 1.4 Å, F₂ at 2.9 Å (the cut goes through a plane of F₂, and leaves it partly filled, with F)", "on_the_relaxed_bare_face": "each element's outermost atom lies at a depth of 0.0 Å for F and 1.7 Å for Sc", "note": "The lattice lengths are the unstrained crystal's, and the bare levels the strained film's.", "hse06_gap_eV": 8.79, "r2scan_rvv10_gap_without_spin_orbit_coupling_eV": 6.98, "spin_orbit_coupling_included": false, "bare_ionisation_energy_eV": 12.64, "bare_electron_affinity_eV": 3.85}, "fit": "2 cells of ScF₃(110) on 1 of MgGeAs₂(110), with [1-1-1] along [1-11], in 46.5 Å² and 100 atoms; the film is strained by +4.3% and −2.9% in the plane and +0.8% along its normal", "values": {"valence_offset_eV": -5.56, "conduction_offset_eV": 1.72, "work_of_separation_J_per_m2": 1.05, "shortest_distance_across_A": 1.93, "interface_dipole_eV": 1.73, "alignment": "straddling (type I), with the lower conduction edge in MgGeAs₂ and the higher valence edge in MgGeAs₂"}, "standard_errors": {}, "definitions": {"valence_offset_eV": "The film's valence edge less the substrate's.", "conduction_offset_eV": "The film's conduction edge less the substrate's.", "work_of_separation_J_per_m2": "The energy to part the interface into two relaxed slabs, with the film still strained.", "shortest_distance_across_A": "The shortest distance between an atom of the substrate and one of the film.", "interface_dipole_eV": "How far joining raises the film's levels against the substrate's, from where a common vacuum level puts them."}, "search": ["the learned potential PET-MAD, with D3's dispersion, relaxed 32 placings, and has a work of separation of 1.09 J/m² for this one", "MgGeAs₂ ends, before relaxing and in one cell of its face, in MgGeAs₂, MgGeAs₂ at 2.2 Å", "ScF₃ ends, before relaxing and in one cell of its face, in F, ScF at 1.4 Å, F₂ at 2.9 Å (the cut goes through a plane of F₂, and leaves it partly filled, with F)"], "other_endings": [], "bonding": "shortest distance across 1.93 Å (F–Mg, the film's atom first); contacts within 1.17 times their covalent radii and 0.7 Å of both atoms' shortest: F–Mg 4.3 per nm² at 1.93–1.94 Å, Sc–As 4.3 per nm² at 2.72–2.88 Å", "structure": {"cell_A": [[6.95, 0.0, 0.0], [-1.867, 6.695, 0.0], [0.0, 0.0, 56.0]], "symbols": "As Mg Ge As As Mg Ge As As Mg Ge As As Mg Ge As As Mg Ge As As Mg Ge As As Mg Ge As As Mg Ge As As Mg Ge As As Mg Ge As As Mg Ge As F Sc F F F Sc F F F Sc F F F Sc F F F Sc F F F Sc F F F Sc F F F Sc F F F Sc F F F Sc F F F Sc F F F Sc F F F Sc F F F Sc F F", "substrate_atoms": 44, "positions_from_the_learned_potential_A": [[2.47, 0.64, 6.66], [2.82, 3.09, 7.44], [-1.38, 6.54, 7.53], [5.22, 4.19, 7.03], [5.89, 0.88, 9.04], [3.42, 0.01, 9.06], [-0.91, 3.31, 9.16], [1.39, 4.11, 9.32], [4.88, 4.09, 11.18], [5.07, 6.69, 11.29], [2.56, 3.35, 11.3], [2.45, 0.91, 11.36], [1.5, 4.27, 13.29], [-0.93, 3.35, 13.39], [1.61, 6.7, 13.39], [5.79, 0.75, 13.49], [2.31, 0.75, 15.39], [2.54, 3.35, 15.49], [-1.87, 6.7, 15.49], [4.98, 4.27, 15.6], [5.91, 0.92, 17.49], [1.61, 6.7, 17.59], [-0.93, 3.35, 17.59], [1.38, 4.1, 17.7], [4.85, 4.1, 19.59], [-1.87, 6.7, 19.7], [2.54, 3.35, 19.7], [2.44, 0.92, 19.8], [1.5, 4.27, 21.69], [-0.93, 3.35, 21.8], [1.61, 6.7, 21.8], [5.79, 0.75, 21.9], [2.31, 0.76, 23.79], [2.55, 3.36, 23.89], [5.08, 6.69, 23.92], [5.0, 4.26, 24.01], [5.89, 0.91, 25.91], [1.61, 6.67, 25.97], [6.02, 3.33, 26.01], [1.38, 4.1, 26.14], [4.83, 4.19, 27.96], [6.69, 0.32, 28.36], [2.8, 2.93, 27.62], [2.38, 0.72, 28.15], [-0.34, 2.93, 49.34], [-0.89, 3.36, 47.65], [4.67, 1.77, 47.6], [2.19, 1.0, 46.49], [0.1, 2.6, 46.14], [1.31, 1.67, 44.83], [-1.81, 6.68, 44.82], [0.21, 2.5, 43.39], [2.42, 0.83, 43.39], [-0.89, 3.34, 41.95], [4.79, 1.67, 41.95], [2.42, 0.83, 40.52], [0.21, 2.5, 40.52], [1.31, 1.67, 39.08], [-1.82, 6.69, 39.08], [0.21, 2.5, 37.64], [2.42, 0.83, 37.64], [-0.89, 3.34, 36.21], [4.79, 1.67, 36.21], [2.42, 0.83, 34.77], [0.21, 2.5, 34.77], [1.31, 1.67, 33.34], [0.0, 0.02, 33.33], [0.13, 2.67, 32.01], [2.19, 0.83, 31.72], [-0.91, 3.37, 30.49], [4.54, 1.9, 30.7], [-0.16, 2.0, 29.29], [2.2, 6.27, 49.34], [3.52, 0.01, 47.65], [0.26, 5.11, 47.6], [4.73, 4.35, 46.49], [2.64, 5.95, 46.14], [3.85, 5.02, 44.83], [2.6, 3.33, 44.82], [2.75, 5.85, 43.39], [4.96, 4.18, 43.39], [1.65, 6.69, 41.95], [0.38, 5.02, 41.95], [4.96, 4.18, 40.52], [2.75, 5.85, 40.52], [3.86, 5.02, 39.08], [2.58, 3.34, 39.08], [2.75, 5.85, 37.64], [4.96, 4.18, 37.64], [1.65, 6.69, 36.21], [0.38, 5.02, 36.21], [4.96, 4.18, 34.77], [2.75, 5.85, 34.77], [3.85, 5.02, 33.35], [2.64, 3.29, 33.29], [2.55, 5.85, 32.06], [4.88, 4.45, 31.69], [3.6, 0.08, 30.52], [0.44, 4.97, 30.26], [3.38, 6.33, 29.45]], "relaxed_positions_A": [[2.47, 0.64, 6.66], [2.82, 3.09, 7.44], [-1.38, 6.54, 7.53], [5.22, 4.19, 7.03], [5.89, 0.88, 9.04], [3.42, 0.01, 9.06], [-0.91, 3.31, 9.16], [1.39, 4.11, 9.32], [4.88, 4.09, 11.18], [5.07, 6.69, 11.29], [2.56, 3.35, 11.3], [2.45, 0.91, 11.36], [1.5, 4.27, 13.29], [-0.93, 3.35, 13.39], [1.61, 6.7, 13.39], [5.79, 0.75, 13.49], [2.31, 0.75, 15.39], [2.54, 3.35, 15.49], [-1.87, 6.7, 15.49], [4.98, 4.27, 15.6], [5.91, 0.92, 17.49], [1.61, 6.7, 17.59], [-0.93, 3.35, 17.59], [1.38, 4.1, 17.7], [4.85, 4.1, 19.59], [-1.87, 6.7, 19.7], [2.54, 3.35, 19.7], [2.44, 0.92, 19.8], [1.5, 4.27, 21.69], [-0.93, 3.35, 21.8], [1.61, 6.7, 21.8], [5.79, 0.75, 21.9], [2.3, 0.77, 23.77], [2.56, 3.37, 23.9], [5.08, 6.69, 23.91], [5.0, 4.27, 24.0], [5.91, 0.91, 25.91], [1.62, 6.72, 25.94], [6.02, 3.32, 26.0], [1.37, 4.13, 26.16], [4.85, 4.16, 27.96], [6.7, 0.24, 28.36], [2.78, 2.95, 27.66], [2.39, 0.74, 28.18], [-0.32, 2.89, 49.32], [-0.88, 3.33, 47.64], [4.69, 1.73, 47.58], [2.2, 0.97, 46.48], [0.11, 2.57, 46.12], [1.33, 1.64, 44.82], [-1.8, 6.65, 44.81], [0.22, 2.47, 43.38], [2.43, 0.8, 43.38], [-0.88, 3.31, 41.94], [4.8, 1.63, 41.94], [2.43, 0.8, 40.5], [0.22, 2.47, 40.5], [1.33, 1.63, 39.07], [-1.81, 6.66, 39.07], [0.22, 2.47, 37.63], [2.43, 0.8, 37.63], [-0.88, 3.31, 36.19], [4.8, 1.63, 36.19], [2.43, 0.8, 34.76], [0.22, 2.47, 34.76], [1.32, 1.64, 33.31], [0.02, -0.01, 33.32], [0.15, 2.64, 32.01], [2.23, 0.79, 31.74], [-0.89, 3.33, 30.45], [4.56, 1.86, 30.72], [-0.12, 1.91, 29.34], [2.22, 6.24, 49.32], [3.53, -0.02, 47.64], [0.28, 5.08, 47.58], [4.75, 4.32, 46.48], [2.65, 5.91, 46.12], [3.87, 4.99, 44.82], [2.61, 3.3, 44.81], [2.77, 5.82, 43.38], [4.97, 4.15, 43.38], [1.66, 6.66, 41.94], [0.39, 4.98, 41.94], [4.97, 4.15, 40.5], [2.77, 5.82, 40.5], [3.87, 4.98, 39.07], [2.6, 3.31, 39.07], [2.77, 5.82, 37.63], [4.97, 4.15, 37.63], [1.66, 6.66, 36.19], [0.39, 4.98, 36.19], [4.97, 4.15, 34.76], [2.77, 5.82, 34.76], [3.86, 4.98, 33.32], [2.66, 3.25, 33.3], [2.54, 5.81, 32.07], [4.91, 4.4, 31.69], [3.63, 0.05, 30.5], [0.46, 4.93, 30.25], [3.43, 6.27, 29.51]], "largest_force_eV_per_A": 0.046}, "notes_on_the_results": {"warnings": ["ScF₃'s bare levels, and so the dipole, are those of its partly filled plane, and may be far from a real surface's. So may the line-up, where the crystals hardly bond."]}, "run_times": ["structure search with the learned potential PET-MAD and D3 (100 atoms): 189 s on 16 vCPUs (AMD EPYC).", "r²SCAN+rVV10 potentials and edges of a bulk crystal in our DFT code, 2 runs (4 to 8 atoms): 6 s each on 16 vCPUs (AMD EPYC).", "HSE06 band edges of a bulk crystal in our DFT code, 2 runs (4 to 8 atoms): 5 to 21 s each on 16 vCPUs (AMD EPYC).", "r²SCAN+rVV10 relaxation of a slab in our DFT code, 3 runs (44 to 100 atoms): 42 to 454 s each on 16 vCPUs (AMD EPYC).", "r²SCAN+rVV10 single point of a slab in our DFT code, 3 runs (44 to 100 atoms): 42 to 101 s each on 16 vCPUs (AMD EPYC, Intel Xeon)."]}